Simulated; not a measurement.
{"formula": "Ba3Rh2ZrO9", "space_group": "P6_3/mmc", "property": "magnetic ordering temperature, exchange couplings and magnons", "method": {"name": "r²SCAN linear response, with a classical Monte Carlo", "program": "The DFT code and UppASD 6.0.2"}, "notes": ["These values belong to the calculated collinear order, which may well not be the real one, and another order would have others.", "The spins are turned slightly, with all the electrons free to relax, and the energy is mapped on E = −Σ J e·e over pairs of unit vectors, so a positive J favours parallel spins.", "The Curie–Weiss temperature is much rougher than an ordering temperature, and can have the wrong sign where couplings compete.", "A coupling's neighbours are the number of such pairs that an atom of its first site has, on average.", "The remaining notes are on the crystal's structure and ground state.", "Without a U, r²SCAN can turn an insulating oxide or halide with moments into a metal.", "r²SCAN can give a metal moments that are too large, or that the real one lacks, and can choose the wrong order."], "caution": "Some of these results are doubtful; see the notes after them.", "values": {"curie_temperature_K": 127, "mean_field_temperature_K": 590, "curie_weiss_temperature_K": 590, "model_keeps_the_order": true, "magnon_bandwidth_meV": 590, "spin_wave_stiffness_meV_Å2": 279, "exchange_stiffness_pJ_per_m": 1.1, "mean_spins_with_what_they_induce_μB": {"Rh": 1.0}, "chief_couplings": [{"pair": "Rh–Rh", "distance_Å": 2.57, "neighbours": 1, "J_meV": 129.7}, {"pair": "Rh–Rh", "distance_Å": 5.7, "neighbours": 3, "J_meV": 5.7}, {"pair": "Rh–Rh", "distance_Å": 5.8, "neighbours": 6, "J_meV": 2.2}, {"pair": "Rh–Rh", "distance_Å": 7.93, "neighbours": 6, "J_meV": -1.1}]}, "structure": {"cell": {"a": 5.799, "c": 14.375}, "sites": [["Ba", "2b", 0, 0, 0.25], ["Ba", "4f", "1/3", "2/3", 0.0928], ["Rh", "4f", "1/3", "2/3", 0.6606], ["Zr", "2a", 0, 0, 0], ["O", "6h", 0.5131, 0.0262, 0.25], ["O", "12k", 0.1696, 0.3392, 0.5826]], "relaxed_in": "r²SCAN", "starting_structure": "a guess, made by putting other elements into another crystal's structure, and relaxing or resizing it with learned potentials"}, "ground_state": {"method": "r²SCAN", "program": "dft", "energy_above_hull_meV_per_atom": 0, "magnetic_order": "ferromagnetic"}, "notes_on_the_results": {"notes": ["An oxide or a halide without a gap is often a false metal, whose couplings can be far from the real crystal's.", "In this calculation it is a metal.", "All of one atom's couplings add up to: Rh +153 meV. The model fades them out between 12 and 24 Å, and each sum is of the faded ones, though the chief couplings are given whole.", "In the model this order is stable against every small turn, so no spiral, canting or other order lies lower.", "Moments this small change their size as they turn, which the model leaves out, so the temperatures may be wrong by a factor of two or more.", "The magnons are from linear spin-wave theory without anisotropy. Their stiffness is the geometric mean of three principal values that run from 250 to 360 meV Å². The higher magnons would be broadened by the electrons' spin flips. The model holds these small moments at a fixed size, so its magnons may be far off.", "The response is on a k-mesh of 324 points, with a smearing of 0.1 eV.", "A metal's distant couplings converge slowly. In our test on 142 metals of up to 16 atoms, by the force theorem, a k-mesh 1.5 times as fine, with the couplings faded out by 36 Å, changed the mean-field temperature by a median 1%. It changed those stiffnesses and magnon speeds that we would give as values by a median 3%, and one in ten by over 14%, and it reversed the order's stability against small turns in 9 of the metals.", "The remaining notes are on the crystal's structure and ground state.", "The Rh ions lie on a symmetry axis and, by a rough count from the net moment, may have their d level partly filled, and no run started from a Jahn–Teller distortion that alternates from ion to ion. So r²SCAN could have missed a gap that needs such a distortion, or an order of the orbitals or charges.", "The ground state's Fermi level lies about 0.5 eV below a gap of about 1.6 eV, with 4 holes between them for every 30 atoms.", "The ground state leaves out spin–orbit coupling, which is strong on Rh, and can change or remove the moments, and with them the order and any gap."]}, "run_times": {"this_property": ["r²SCAN single point (30 atoms, 50 k-points, spin-polarised, light settings): 22 s on 4 vCPUs (AMD EPYC).", "r²SCAN single point with exchange couplings (30 atoms, 324 k-points, spin-polarised): 4.3 min on 16 vCPUs (Intel Xeon).", "UppASD, classical Heisenberg Monte Carlo temperature scan with the model's ground state and spin waves (4 spins and 1,078 couplings per cell, supercells of some thousands of spins): 3.6 min on 2 vCPUs (AMD EPYC).", "Together these used 78 vCPU-minutes."]}}